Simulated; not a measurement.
{"formula": "Sr2Ni3Ge2", "space_group": "Pmma", "property": "plasma frequency and Fermi velocity", "method": {"name": "r²SCAN", "program": "The DFT code and BoltzTraP2 26.3.1", "known_error": "In our tests on 28 metals, its plasma frequencies missed the measured ones by 13% in the median and were mostly too high, most of all in the magnets Fe and FeSn, at 1.7 and 2.6 times the measured."}, "notes": ["BoltzTraP2 interpolated the bands from 340 irreducible k-points. The sums over the Fermi surface are at 300 K, without spin–orbit coupling. The plasma frequency is Drude's, unscreened. All electrons are taken to have one mean free path λ, which isn't calculated. Correlations that make electrons heavier are left out."], "structure": {"cell": {"a": 9.317, "b": 4.034, "c": 7.316}, "sites": [["Sr", "2a", 0, 0, 0], ["Sr", "2f", 0.25, 0.5, 0.3211], ["Ni", "2e", 0.25, 0, 0.6708], ["Ni", "4j", 0.0754, 0.5, 0.643], ["Ge", "2c", 0, 0, 0.5], ["Ge", "2f", 0.25, 0.5, 0.87]], "relaxed_in": "r²SCAN", "starting_structure": "a guess, made by putting other elements into another crystal's structure, and relaxing or resizing it with learned potentials"}, "values": {"plasma_frequency_eV": 2.66, "rms_fermi_velocity_1e5_m_per_s": 2.97, "resistivity_times_mean_free_path_1e-16_ohm_m2": 22.9, "lowest_plasma_frequency_eV": 0.89, "highest_plasma_frequency_eV": 3.57, "resistivity_times_mean_free_path_along_best_axis_1e-16_ohm_m2": 13.1, "resistivity_times_mean_free_path_along_worst_axis_1e-16_ohm_m2": 121}, "ground_state": {"method": "r²SCAN", "program": "dft", "energy_above_hull_meV_per_atom": 41, "magnetic_order": "none"}, "notes_on_the_results": {"notes": ["The plasma frequency is 3.57 eV along b, 2.77 along a and 0.89 along c, with a root mean square of 2.66. On their own k-mesh, these sums have 0.60 states per eV and atom at the Fermi level.", "The resistivity times λ is 13.1 × 10⁻¹⁶ Ω m² along b, 21.8 along a and 121 along c, with a harmonic mean of 22.9."]}, "run_times": {"this_property": ["r²SCAN single point with band energies, 5 runs (14 atoms, 168 k-points): from 9 s (bands at 60 k-points) to 70 s (bands at 320 k-points) on 16 vCPUs, summing to 2.8 min.", "BoltzTraP2, band interpolation and Boltzmann transport, 3 runs (14 atoms, 9 bands): from 3 s (60 irreducible k-points) to 3 s (340 irreducible k-points) on 4 vCPUs (AMD EPYC), summing to 9 s.", "Together these used 46 vCPU-minutes."]}}